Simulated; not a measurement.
{"material": "P4₂/mnm IrO₂(110) on Fm-3m NaBr(100)", "family": "metals on semiconductors and insulators", "design": {"substrate": "NaBr", "film": "IrO2", "fit": 1}, "method": "One abrupt interface between two stoichiometric slabs in vacuum, at 0 K, with the film strained to the substrate. Indices are on the axes of each space group's standard setting. Each crystal was relaxed beforehand in r²SCAN+rVV10 in VASP. The learned potential PET-MAD ranked its faces and endings, and with D3 chose the arrangement, and but for magnetic metals and some other magnets set the film's thinning and inner displacements and each slab's far face, which DFT holds as they are. r²SCAN+rVV10 in our DFT code (PAW, 480 eV, dipole correction) relaxed up to 6 Å on each side of the interface, and the same atoms of each slab alone, for up to three pairs of endings. The values are those of the pair with the highest work of separation less the cost of its two cuts, which is the potential's less what the bare slabs gain in DFT. Band edges are those of the unstrained bulk crystals in HSE06, plus any spin–orbit shift from r²SCAN in VASP, lined up by the atoms' potentials in each slab's middle, and followed to the interface along any field there.", "check_against_measurements": {"summary": "The barriers were compared with published measurements on 249 pairs, whatever face was measured and with a pair's two barriers related by its measured gap, and were 0.45 eV off for electrons and 0.53 for holes (root mean square), with the largest misses on wide gaps. Their differences between two substrates under one metal beat predicting none, though for electrons only narrowly without the gaps of over 5 eV, but those between two metals on one substrate didn't: they were 0.44 eV off against 0.38, though 70% of those measured at 0.2 eV or more had the right sign. The works were compared with those of 62 pairs, mostly from liquid drops on ceramics or glass and then raised by 28% (the median by which the solid metals' calculated surface energies exceed their liquids' measured surface tensions), and were 0.76 J/m² too high on average, most of all on nitrides, SiC and diamond, and their differences were worse than predicting none (1.04 against 0.54 J/m²). The dipole is unchecked. Where two metals' barriers were calculated to differ by 0.65 eV or more, the measured difference was typically a third of that, so a ranking of metals is the calculation's, and may not hold in real contacts. The 25 electron barriers that were calculated at 0.6 eV or less, with 1.5 eV or more for holes, were 0.5 eV too low on average. About a fifth of the library was added after this comparison: most of its magnets, ordered alloys and semimetals, every crystal of over 24 atoms, and those with Pr, Nd or a noble gas. Eleven electron barriers with those metals, seven of them Cr's, were then 0.77 eV off, or 0.43 without Cr on BN, which was 2.2 eV too low. Three more were stopped unfinished.", "properties": {"electron barrier": {"bar": "missed, with an error in a change of substrate of 0.63 eV, against a bar of 0.40 and 1.31 for predicting no change", "least_change_taken_as_resolved": "0.65 eV"}, "hole barrier": {"bar": "missed, with an error in a change of substrate of 0.80 eV, against a bar of 0.40 and 1.71 for predicting no change", "least_change_taken_as_resolved": "0.8 eV"}}, "failed": {"a barrier's change between two metals on one substrate": "an error of 0.44 eV, against a bar of 0.40 and 0.38 for predicting no change", "work of separation": "an error in a change of 1.04 J/m², against a bar of 0.45 and 0.54 for predicting no change"}}, "known_limit": "Against measurements of liquid metals on crystals with a gap, this method's works of separation did worse than predicting no change. They are those of ideal, clean faces, and can be many times the measured ones, above all on diamond, SiC and nitrides. Our DFT code often warns that a k-mesh, which is shifted off Γ, lacks the crystal's symmetry. For 107 bulk crystals with that warning, the HSE06 gaps were within 0.1 eV of VASP's. Its effect on the slabs is untested.", "warnings": ["Nothing tests how far the two crystals would react in time, or whether this interface could be grown. Other faces, endings or oxygen contents can give very different values."], "caution": "Some of these results are doubtful; see the notes after them.", "substrate": {"formula": "NaBr", "space_group": "Fm-3m", "lattice_lengths_A": [5.89, 5.89, 5.89], "face": "(100)", "cells_in_the_ending": 1, "outer_planes_before_relaxing": "NaBr, NaBr at 2.9 Å", "on_the_relaxed_bare_face": "each element's outermost atom lies at a depth of 0.0 Å for Br and 0.1 Å for Na", "hse06_gap_eV": 5.34, "r2scan_rvv10_gap_without_spin_orbit_coupling_eV": 5.01, "spin_orbit_coupling_included": true, "bare_ionisation_energy_eV": 6.89, "bare_electron_affinity_eV": 1.56}, "film": {"formula": "IrO2", "space_group": "P4_2/mnm", "lattice_lengths_A": [4.47, 4.47, 3.159], "face": "(110)", "cells_in_the_ending": 1, "outer_planes_before_relaxing": "O, Ir₂O₂ at 1.2 Å, O at 2.4 Å", "on_the_relaxed_bare_face": "each element's outermost atom lies at a depth of 0.0 Å for O and 1.1 Å for Ir", "note": "The lattice lengths are the unstrained crystal's, and the bare levels the strained film's.", "bare_work_function_eV": 6.18}, "fit": "4 cells of IrO₂(110) on 5 of NaBr(100), with [1-1-2] along [01-3], in 86.7 Å² and 166 atoms; the film is strained by +4.2% and +4.2% in the plane and −1.7% along its normal", "values": {"electron_barrier_eV": 2.99, "hole_barrier_eV": 2.35, "work_of_separation_J_per_m2": 0.89, "shortest_distance_across_A": 2.28, "interface_dipole_eV": 1.64}, "standard_errors": {}, "definitions": {"electron_barrier_eV": "The substrate's conduction edge less the Fermi level.", "hole_barrier_eV": "The Fermi level less the substrate's valence edge.", "work_of_separation_J_per_m2": "The energy to part the interface into two relaxed slabs, with the film still strained.", "shortest_distance_across_A": "The shortest distance between an atom of the substrate and one of the film.", "interface_dipole_eV": "How far joining raises the film's levels against the substrate's, from where a common vacuum level puts them."}, "search": ["the learned potential PET-MAD, with D3's dispersion, relaxed 32 placings, and has a work of separation of 0.79 J/m² for this one", "NaBr ends, before relaxing and in one cell of its face, in NaBr, NaBr at 2.9 Å", "IrO₂ ends, before relaxing and in one cell of its face, in O, Ir₂O₂ at 1.2 Å, O at 2.4 Å"], "other_endings": [], "bonding": "shortest distance across 2.28 Å (O–Na, the film's atom first); contacts within 1.17 times their covalent radii and 0.7 Å of both atoms' shortest: O–Na 5.8 per nm² at 2.28–2.69 Å, Ir–Br 3.5 per nm² at 2.54–2.56 Å", "structure": {"cell_A": [[4.165, 8.33, 0.0], [-8.33, 4.165, 0.0], [0.0, 0.0, 44.8]], "symbols": "Na Br Na Br Na Br Na Br Na Br Na Br Na Br Na Br Na Br Na Br Na Br Na Br Na Br Na Br Na Br Na Br Na Br Na Br Na Br Na Br Na Br Na Br Na Br Na Br Na Br Na Br Na Br Na Br Na Br Na Br Na Br Na Br Na Br Na Br Na Br O Ir Ir O O O O Ir Ir O O O O Ir Ir O O O O Ir Ir O O O O Ir Ir O O O O Ir Ir O O O O Ir Ir O O O O Ir Ir O O O O Ir Ir O O O O Ir Ir O O O O Ir Ir O O O O Ir Ir O O O O Ir Ir O O O O Ir Ir O O O O Ir Ir O O O O Ir Ir O O O", "substrate_atoms": 70, "positions_from_the_learned_potential_A": [[-4.16, 4.16, 6.66], [-2.08, 6.24, 6.53], [-2.07, 6.25, 9.52], [-4.17, 4.16, 9.56], [-4.16, 4.16, 12.5], [-2.08, 6.25, 12.5], [-2.08, 6.25, 15.44], [-4.16, 4.16, 15.44], [-4.16, 4.16, 18.39], [-2.08, 6.25, 18.39], [-2.05, 6.29, 21.22], [-4.16, 4.18, 21.28], [-4.16, 4.18, 24.26], [-2.13, 6.01, 23.92], [-4.16, 8.33, 6.66], [-2.08, 10.41, 6.53], [-2.07, 10.41, 9.52], [-4.17, 8.33, 9.56], [-4.16, 8.33, 12.5], [-2.08, 10.41, 12.5], [-2.08, 10.41, 15.44], [-4.16, 8.33, 15.44], [-4.16, 8.33, 18.39], [-2.08, 10.41, 18.39], [-2.1, 10.38, 21.23], [-4.22, 8.36, 21.38], [-3.61, 8.66, 24.79], [-2.04, 10.71, 23.93], [-4.16, 12.49, 6.66], [-6.25, 6.24, 6.53], [-6.24, 6.25, 9.52], [-4.17, 12.49, 9.56], [0.0, 0.0, 12.5], [-6.25, 6.25, 12.5], [-6.25, 6.25, 15.44], [0.0, 0.0, 15.44], [0.0, 0.0, 18.39], [-6.25, 6.25, 18.39], [-6.22, 6.24, 21.26], [-0.08, 0.1, 21.52], [-0.03, 0.06, 24.86], [-5.54, 6.78, 25.24], [0.0, 4.16, 6.66], [2.08, 6.24, 6.53], [2.09, 6.25, 9.52], [-0.0, 4.16, 9.56], [0.0, 4.16, 12.5], [2.08, 6.25, 12.5], [2.08, 6.25, 15.44], [0.0, 4.16, 15.44], [0.0, 4.16, 18.39], [2.08, 6.25, 18.39], [2.08, 6.26, 21.32], [0.07, 4.08, 21.53], [0.02, 4.11, 24.87], [2.09, 6.26, 25.18], [0.0, 8.33, 6.66], [-2.08, 2.08, 6.53], [-2.07, 2.08, 9.52], [-0.0, 8.33, 9.56], [0.0, 8.33, 12.5], [-2.08, 2.08, 12.5], [-2.08, 2.08, 15.44], [0.0, 8.33, 15.44], [0.0, 8.33, 18.39], [-2.08, 2.08, 18.39], [-2.12, 2.1, 21.26], [0.05, 8.32, 21.37], [-0.47, 7.92, 24.95], [-2.81, 1.59, 25.24], [-4.17, 4.2, 38.27], [-1.05, 5.24, 37.08], [-3.65, 2.63, 37.17], [-1.71, 3.28, 37.21], [0.65, 4.07, 37.21], [-4.17, 4.2, 35.95], [-1.06, 5.23, 35.17], [-4.18, 4.19, 34.02], [-0.53, 3.67, 34.01], [1.41, 4.32, 34.02], [-2.47, 3.02, 34.02], [-1.05, 5.23, 32.84], [-4.17, 4.19, 32.06], [-1.05, 5.23, 30.9], [-3.65, 2.61, 30.89], [-1.72, 3.27, 30.9], [0.66, 4.07, 30.9], [-4.18, 4.18, 29.76], [-1.04, 5.24, 28.97], [-4.17, 4.19, 27.87], [-0.52, 3.67, 27.8], [1.4, 4.3, 27.73], [-2.45, 3.06, 27.84], [-1.01, 5.22, 26.65], [1.04, 9.4, 38.27], [-0.01, 2.11, 37.08], [1.55, 7.84, 37.17], [3.5, 8.49, 37.21], [-6.64, 5.11, 37.21], [1.03, 9.4, 35.95], [-0.02, 2.1, 35.17], [1.03, 9.4, 34.02], [-7.82, 4.71, 34.01], [-5.88, 5.36, 34.02], [2.74, 8.23, 34.02], [-0.01, 2.11, 32.84], [1.03, 9.4, 32.06], [-0.01, 2.11, 30.9], [1.55, 7.83, 30.87], [3.49, 8.48, 30.89], [-6.63, 5.11, 30.9], [1.0, 9.37, 29.69], [-0.01, 2.11, 28.98], [1.06, 9.45, 27.74], [-7.82, 4.7, 27.8], [-5.89, 5.31, 27.84], [2.75, 8.25, 27.73], [-0.01, 2.11, 26.64], [2.08, 6.28, 38.27], [-3.13, 11.49, 37.08], [-5.73, 8.88, 37.17], [-3.79, 9.53, 37.21], [-1.43, 10.31, 37.21], [2.07, 6.28, 35.95], [-3.14, 11.48, 35.17], [2.07, 6.27, 34.02], [-2.61, 9.92, 34.01], [-0.68, 10.56, 34.02], [-4.55, 9.27, 34.02], [-3.13, 11.48, 32.84], [2.07, 6.27, 32.06], [-3.13, 11.48, 30.9], [-5.73, 8.88, 30.87], [-3.8, 9.53, 30.89], [-1.43, 10.31, 30.89], [2.07, 6.27, 29.68], [-3.14, 11.47, 28.97], [2.08, 6.27, 27.72], [-2.62, 9.92, 27.75], [-0.68, 10.59, 27.74], [-4.55, 9.24, 27.66], [-3.18, 11.49, 26.65], [-5.21, 7.32, 38.27], [-2.09, 8.36, 37.08], [-4.69, 5.76, 37.17], [-2.75, 6.4, 37.21], [-0.39, 7.19, 37.21], [-5.21, 7.32, 35.95], [-2.1, 8.35, 35.17], [-5.22, 7.32, 34.02], [-1.57, 6.79, 34.01], [0.36, 7.44, 34.02], [-3.51, 6.15, 34.02], [-2.09, 8.36, 32.84], [-5.21, 7.31, 32.06], [-2.09, 8.36, 30.88], [-4.7, 5.77, 30.89], [-2.76, 6.4, 30.89], [-0.38, 7.19, 30.89], [-5.18, 7.34, 29.69], [-2.09, 8.35, 28.94], [-5.24, 7.26, 27.74], [-1.57, 6.79, 27.76], [0.36, 7.46, 27.64], [-3.51, 6.12, 27.74], [-2.1, 8.35, 26.58]], "relaxed_positions_A": [[-4.16, 4.16, 6.66], [-2.08, 6.24, 6.53], [-2.07, 6.25, 9.52], [-4.17, 4.16, 9.56], [-4.16, 4.16, 12.5], [-2.08, 6.25, 12.5], [-2.08, 6.25, 15.44], [-4.16, 4.16, 15.44], [-4.16, 4.16, 18.39], [-2.08, 6.25, 18.39], [-2.06, 6.3, 21.24], [-4.16, 4.18, 21.26], [-4.16, 4.18, 24.21], [-2.14, 6.05, 23.94], [-4.16, 8.33, 6.66], [-2.08, 10.41, 6.53], [-2.07, 10.41, 9.52], [-4.17, 8.33, 9.56], [-4.16, 8.33, 12.5], [-2.08, 10.41, 12.5], [-2.08, 10.41, 15.44], [-4.16, 8.33, 15.44], [-4.16, 8.33, 18.39], [-2.08, 10.41, 18.39], [-2.1, 10.38, 21.25], [-4.23, 8.36, 21.36], [-3.61, 8.64, 24.88], [-2.01, 10.66, 23.95], [-4.16, 12.49, 6.66], [-6.25, 6.24, 6.53], [-6.24, 6.25, 9.52], [-4.17, 12.49, 9.56], [0.0, 0.0, 12.5], [-6.25, 6.25, 12.5], [-6.25, 6.25, 15.44], [0.0, 0.0, 15.44], [0.0, 0.0, 18.39], [-6.25, 6.25, 18.39], [-6.22, 6.25, 21.27], [-0.06, 0.09, 21.52], [0.03, 0.04, 24.86], [-5.58, 6.78, 25.26], [0.0, 4.16, 6.66], [2.08, 6.24, 6.53], [2.09, 6.25, 9.52], [-0.0, 4.16, 9.56], [0.0, 4.16, 12.5], [2.08, 6.25, 12.5], [2.08, 6.25, 15.44], [0.0, 4.16, 15.44], [0.0, 4.16, 18.39], [2.08, 6.25, 18.39], [2.08, 6.26, 21.34], [0.06, 4.08, 21.53], [-0.03, 4.13, 24.88], [2.09, 6.25, 25.2], [0.0, 8.33, 6.66], [-2.08, 2.08, 6.53], [-2.07, 2.08, 9.52], [-0.0, 8.33, 9.56], [0.0, 8.33, 12.5], [-2.08, 2.08, 12.5], [-2.08, 2.08, 15.44], [0.0, 8.33, 15.44], [0.0, 8.33, 18.39], [-2.08, 2.08, 18.39], [-2.12, 2.09, 21.27], [0.06, 8.32, 21.35], [-0.47, 7.94, 25.03], [-2.76, 1.58, 25.25], [-4.17, 4.19, 38.25], [-1.05, 5.24, 37.06], [-3.66, 2.63, 37.15], [-1.71, 3.28, 37.19], [0.64, 4.06, 37.19], [-4.18, 4.19, 35.93], [-1.06, 5.23, 35.16], [-4.18, 4.19, 34.0], [-0.53, 3.67, 34.0], [1.4, 4.31, 34.01], [-2.47, 3.02, 34.0], [-1.05, 5.23, 32.82], [-4.18, 4.19, 32.05], [-1.05, 5.23, 30.89], [-3.65, 2.61, 30.89], [-1.71, 3.27, 30.89], [0.65, 4.06, 30.89], [-4.18, 4.19, 29.75], [-1.04, 5.24, 28.97], [-4.18, 4.19, 27.86], [-0.52, 3.67, 27.81], [1.4, 4.3, 27.76], [-2.46, 3.06, 27.84], [-1.01, 5.21, 26.65], [1.03, 9.4, 38.25], [-0.01, 2.11, 37.06], [1.55, 7.84, 37.15], [3.5, 8.49, 37.19], [-6.64, 5.11, 37.19], [1.03, 9.4, 35.93], [-0.02, 2.1, 35.16], [1.03, 9.4, 34.0], [-7.82, 4.71, 34.0], [-5.89, 5.36, 34.01], [2.74, 8.23, 34.0], [-0.01, 2.11, 32.82], [1.03, 9.39, 32.05], [-0.01, 2.11, 30.89], [1.55, 7.83, 30.87], [3.49, 8.48, 30.89], [-6.64, 5.11, 30.89], [0.99, 9.37, 29.71], [-0.01, 2.11, 28.98], [1.06, 9.44, 27.75], [-7.82, 4.71, 27.81], [-5.89, 5.31, 27.84], [2.75, 8.24, 27.76], [-0.01, 2.11, 26.65], [2.07, 6.28, 38.25], [-3.14, 11.48, 37.06], [-5.74, 8.88, 37.15], [-3.79, 9.53, 37.19], [-1.44, 10.31, 37.19], [2.07, 6.28, 35.93], [-3.14, 11.47, 35.16], [2.07, 6.27, 34.0], [-2.62, 9.91, 34.0], [-0.68, 10.56, 34.01], [-4.55, 9.27, 34.0], [-3.14, 11.48, 32.82], [2.07, 6.27, 32.05], [-3.13, 11.48, 30.89], [-5.74, 8.88, 30.87], [-3.79, 9.52, 30.88], [-1.43, 10.3, 30.88], [2.07, 6.27, 29.7], [-3.14, 11.47, 28.96], [2.08, 6.27, 27.73], [-2.62, 9.92, 27.77], [-0.68, 10.59, 27.75], [-4.55, 9.25, 27.71], [-3.18, 11.5, 26.65], [-5.22, 7.32, 38.25], [-2.1, 8.36, 37.06], [-4.7, 5.76, 37.15], [-2.75, 6.4, 37.19], [-0.4, 7.19, 37.19], [-5.22, 7.32, 35.93], [-2.1, 8.35, 35.16], [-5.22, 7.31, 34.0], [-1.57, 6.79, 34.0], [0.36, 7.44, 34.01], [-3.51, 6.15, 34.0], [-2.1, 8.35, 32.82], [-5.22, 7.31, 32.05], [-2.09, 8.35, 30.87], [-4.7, 5.77, 30.89], [-2.75, 6.4, 30.88], [-0.39, 7.18, 30.88], [-5.18, 7.34, 29.71], [-2.09, 8.35, 28.94], [-5.24, 7.26, 27.75], [-1.57, 6.78, 27.77], [0.36, 7.46, 27.69], [-3.51, 6.12, 27.75], [-2.1, 8.35, 26.59]], "largest_force_eV_per_A": 0.025}, "notes_on_the_results": {"warnings": ["The joined cell has rearranged, moving an atom of Br in NaBr by 1.3 Å, and another search could end elsewhere."]}, "run_times": ["structure search with the learned potential PET-MAD and D3 (166 atoms): 548 s on 16 vCPUs (AMD EPYC).", "r²SCAN+rVV10 potentials and edges of a bulk crystal in our DFT code (2 atoms): 4 s on 16 vCPUs (AMD EPYC).", "HSE06 band edges of a bulk crystal in our DFT code (2 atoms): 5 s on 16 vCPUs (AMD EPYC).", "r²SCAN+rVV10 relaxation of a slab in our DFT code, 3 runs (70 to 166 atoms): 34 to 287 s each on 16 vCPUs (AMD EPYC).", "r²SCAN+rVV10 single point of a slab in our DFT code (166 atoms): 217 s on 60 vCPUs (Intel Xeon).", "r²SCAN+rVV10 single point of a slab in our DFT code, 2 runs (70 to 96 atoms): 48 to 150 s each on 16 vCPUs (AMD EPYC, Intel Xeon)."]}